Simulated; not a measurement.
{"material": "Fm-3m Ca(110) on F-43m DyNiSb(110)", "family": "metals on semiconductors and insulators", "design": {"substrate": "DyNiSb", "film": "Ca", "fit": 1}, "method": "Our DFT code. r²SCAN+rVV10 with PAW at 480 eV and a dipole correction, on two stoichiometric slabs that meet at one interface, in vacuum. A metal's slab is about 12 Å thick, and another's about 18 to 22 Å, or less in the densest crystals. The learned potential PET-MAD, with D3, thins the strained film, relaxes each slab's far face, and searches the placings of a few stored endings. It moves a magnetic metal, and some other magnets, only as a whole, and those thin as a usual metal does. For up to three pairs of endings, DFT then relaxes up to 6 Å on each side of the interface, with the rest of the film rigid, and the same atoms of each slab alone. The values are those of the pair with the highest work of separation less the cost of its two cuts, which is the potential's less what the bare slabs gain in DFT. Band edges are the unstrained bulk crystals' in HSE06, plus spin–orbit shifts from r²SCAN in VASP where an element is as heavy as Cu (in a magnet, only with Se, Br, Te or I). They are lined up by the atoms' potentials in each slab's middle, and followed to the interface along any field there. Where a metal's carriers enter r²SCAN's own bands, they are read just behind the relaxed atoms. The crystals were relaxed once beforehand in VASP's r²SCAN+rVV10, and PET-MAD ranked their faces.", "check_against_measurements": {"summary": "The barriers were compared with published measurements on 249 pairs, whatever face was measured and with a pair's two barriers related by its measured gap, and were 0.45 eV off for electrons and 0.53 for holes (root mean square), with the largest misses on wide gaps. Their differences between two substrates under one metal beat predicting none, though for electrons only narrowly without the gaps of over 5 eV, but those between two metals on one substrate didn't: they were 0.44 eV off against 0.38, though 70% of those measured at 0.2 eV or more had the right sign. The works were compared with those of 62 pairs, mostly from liquid drops on ceramics or glass and then raised by 28% (the median by which the solid metals' calculated surface energies exceed their liquids' measured surface tensions), and were 0.76 J/m² too high on average, most of all on nitrides, SiC and diamond, and their differences were worse than predicting none (1.04 against 0.54 J/m²). The dipole is unchecked. Where two metals' barriers were calculated to differ by 0.65 eV or more, the measured difference was typically a third of that, so a ranking of metals is the calculation's, and may not hold in real contacts. The 25 electron barriers that were calculated at 0.6 eV or less, with 1.5 eV or more for holes, were 0.5 eV too low on average. About a fifth of the library was added after this comparison: most of its magnets, ordered alloys and semimetals, every crystal of over 24 atoms, and those with Pr, Nd or a noble gas. Eleven electron barriers with those metals, seven of them Cr's, were then 0.77 eV off, or 0.43 without Cr on BN, which was 2.2 eV too low. Three more were stopped unfinished.", "properties": {"electron barrier": {"bar": "missed, with an error in a change of substrate of 0.63 eV, against a bar of 0.40 and 1.31 for predicting no change", "least_change_taken_as_resolved": "0.65 eV"}, "hole barrier": {"bar": "missed, with an error in a change of substrate of 0.80 eV, against a bar of 0.40 and 1.71 for predicting no change", "least_change_taken_as_resolved": "0.8 eV"}}, "failed": {"a barrier's change between two metals on one substrate": "an error of 0.44 eV, against a bar of 0.40 and 0.38 for predicting no change", "work of separation": "an error in a change of 1.04 J/m², against a bar of 0.45 and 0.54 for predicting no change"}}, "known_limit": "Against measurements of liquid metals on crystals with a gap, this method's works of separation did worse than predicting no change. They are those of ideal, clean faces, and can be many times the measured ones, above all on diamond, SiC and nitrides. Where our DFT code holds a lanthanide's 4f shell in the core, it uses pslibrary's PAW files with an added f projector. That projector was set by agreement with VASP, so a repeat in VASP isn't wholly independent.", "no_result": "In the learned potential PET-MAD the two crystals' atoms mix at once, so the search found no abrupt interface.", "run_times": ["HSE06 band edges of a bulk crystal in our DFT code (3 atoms): 20 s on 16 vCPUs (AMD EPYC).", "r²SCAN+rVV10 potentials and edges of a bulk crystal in our DFT code (3 atoms): 6 s on 16 vCPUs (AMD EPYC)."]}